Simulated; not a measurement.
{"material": "Fm-3m Co₂MnSn(100) on R-3m KHoS₂(10-14)", "family": "metals on semiconductors and insulators", "design": {"substrate": "KHoS2", "film": "Co2MnSn", "fit": 1}, "method": "One abrupt interface between two stoichiometric slabs in vacuum, at 0 K, with the film strained to the substrate. Indices are on the axes of each space group's standard setting. Each crystal was relaxed beforehand in r²SCAN+rVV10 in VASP. The learned potential PET-MAD ranked its faces and endings, and with D3 chose the arrangement, and but for magnetic metals and some other magnets set the film's thinning and inner displacements and each slab's far face, which DFT holds as they are. r²SCAN+rVV10 in our DFT code (PAW, 480 eV, dipole correction) relaxed up to 6 Å on each side of the interface, and the same atoms of each slab alone, for up to three pairs of endings. The values are those of the pair with the highest work of separation less the cost of its two cuts, which is the potential's less what the bare slabs gain in DFT. Band edges are those of the unstrained bulk crystals in HSE06, plus any spin–orbit shift from r²SCAN in VASP, lined up by the atoms' potentials in each slab's middle, and followed to the interface along any field there.", "check_against_measurements": {"summary": "The barriers were compared with published measurements on 249 pairs, whatever face was measured and with a pair's two barriers related by its measured gap, and were 0.45 eV off for electrons and 0.53 for holes (root mean square), with the largest misses on wide gaps. Their differences between two substrates under one metal beat predicting none, though for electrons only narrowly without the gaps of over 5 eV, but those between two metals on one substrate didn't: they were 0.44 eV off against 0.38, though 70% of those measured at 0.2 eV or more had the right sign. The works were compared with those of 62 pairs, mostly from liquid drops on ceramics or glass and then raised by 28% (the median by which the solid metals' calculated surface energies exceed their liquids' measured surface tensions), and were 0.76 J/m² too high on average, most of all on nitrides, SiC and diamond, and their differences were worse than predicting none (1.04 against 0.54 J/m²). The dipole is unchecked. Where two metals' barriers were calculated to differ by 0.65 eV or more, the measured difference was typically a third of that, so a ranking of metals is the calculation's, and may not hold in real contacts. The 25 electron barriers that were calculated at 0.6 eV or less, with 1.5 eV or more for holes, were 0.5 eV too low on average. About a fifth of the library was added after this comparison: most of its magnets, ordered alloys and semimetals, every crystal of over 24 atoms, and those with Pr, Nd or a noble gas. Eleven electron barriers with those metals, seven of them Cr's, were then 0.77 eV off, or 0.43 without Cr on BN, which was 2.2 eV too low. Three more were stopped unfinished.", "properties": {"electron barrier": {"bar": "missed, with an error in a change of substrate of 0.63 eV, against a bar of 0.40 and 1.31 for predicting no change", "least_change_taken_as_resolved": "0.65 eV"}, "hole barrier": {"bar": "missed, with an error in a change of substrate of 0.80 eV, against a bar of 0.40 and 1.71 for predicting no change", "least_change_taken_as_resolved": "0.8 eV"}}, "failed": {"a barrier's change between two metals on one substrate": "an error of 0.44 eV, against a bar of 0.40 and 0.38 for predicting no change", "work of separation": "an error in a change of 1.04 J/m², against a bar of 0.45 and 0.54 for predicting no change"}}, "known_limit": "Against measurements of liquid metals on crystals with a gap, this method's works of separation did worse than predicting no change. They are those of ideal, clean faces, and can be many times the measured ones, above all on diamond, SiC and nitrides. Where our DFT code holds a lanthanide's 4f shell in the core, it uses pslibrary's PAW files with an added f projector. That projector was set by agreement with VASP, so a repeat in VASP isn't wholly independent.", "warnings": ["r²SCAN often makes a magnetic metal's moments too large, as it may Co₂MnSn's.", "The 4f electrons of Ho are held in the core, as for a trivalent atom, by pslibrary's PAW files with an added f projector that was set by agreement with VASP.", "Nothing tests how far the two crystals would react in time, or whether this interface could be grown. Other faces, endings or oxygen contents can give very different values."], "substrate": {"formula": "KHoS2", "space_group": "R-3m", "lattice_lengths_A": [4.0, 4.0, 21.816], "face": "(10-14)", "cells_in_the_ending": 1, "outer_planes_before_relaxing": "KHoS, S at 0.4 Å, KHoS at 3.0 Å", "on_the_relaxed_bare_face": "each element's outermost atom lies at a depth of 0.0 Å for K, 0.0 Å for S and 0.4 Å for Ho", "hse06_gap_eV": 3.18, "r2scan_rvv10_gap_without_spin_orbit_coupling_eV": 2.65, "spin_orbit_coupling_included": true, "bare_ionisation_energy_eV": 5.36, "bare_electron_affinity_eV": 2.18}, "film": {"formula": "Co2MnSn", "space_group": "Fm-3m", "lattice_lengths_A": [5.935, 5.935, 5.935], "face": "(100)", "cells_in_the_ending": 1, "outer_planes_before_relaxing": "Co₂, MnSn at 1.5 Å, Co₂ at 3.0 Å", "on_the_relaxed_bare_face": "each element's outermost atom lies at a depth of 0.0 Å for Co, 1.6 Å for Sn and 1.7 Å for Mn", "note": "The lattice lengths are the unstrained crystal's, and the bare levels the strained film's.", "bare_work_function_eV": 4.28}, "fit": "2 cells of Co₂MnSn(100) on 1 of KHoS₂(10-14), with [011] along [1-210], in 34.5 Å² and 60 atoms; the film is strained by +2.6% and −4.7% in the plane and +1.1% along its normal", "values": {"electron_barrier_eV": 0.72, "hole_barrier_eV": 2.46, "work_of_separation_J_per_m2": 1.24, "shortest_distance_across_A": 2.34, "interface_dipole_eV": 1.38}, "standard_errors": {}, "definitions": {"electron_barrier_eV": "The substrate's conduction edge less the Fermi level.", "hole_barrier_eV": "The Fermi level less the substrate's valence edge.", "work_of_separation_J_per_m2": "The energy to part the interface into two relaxed slabs, with the film still strained.", "shortest_distance_across_A": "The shortest distance between an atom of the substrate and one of the film.", "interface_dipole_eV": "How far joining raises the film's levels against the substrate's, from where a common vacuum level puts them."}, "search": ["the learned potential PET-MAD, with D3's dispersion, relaxed 32 placings of 2 pairs of endings, and has a work of separation of 1.34 J/m² for this one", "KHoS₂ ends, before relaxing and in one cell of its face, in KHoS, S at 0.4 Å, KHoS at 3.0 Å", "Co₂MnSn ends, before relaxing and in one cell of its face, in Co₂, MnSn at 1.5 Å, Co₂ at 3.0 Å", "the potential has no spin, and was given Y in place of Ho, Ni in place of Co and Cr in place of Mn", "in the search, magnetic Co₂MnSn kept its bulk's structure throughout"], "other_endings": ["in the same DFT with Co₂MnSn ending in MnSn, Co₂ at 1.5 Å, MnSn at 3.0 Å, which ranks 0.49 J/m² behind: electron barrier 0.85 eV, hole barrier 2.33 eV, dipole +1.09 eV and work of separation 0.80 J/m², with a bare work function of 4.12 eV for Co₂MnSn and Mn–S nearest across (its joined cell's furthest atom, of Mn, moved 0.19 Å)"], "bonding": "shortest distance across 2.34 Å (Co–S, the film's atom first); contacts within 1.17 times their covalent radii and 0.7 Å of both atoms' shortest: Co–S 8.7 per nm² at 2.34–2.36 Å, Co–Ho 5.8 per nm² at 2.74–3.02 Å, Co–K 2.9 per nm² at 2.92 Å", "magnetism": ["bulk Co₂MnSn is ferromagnetic, with 1.0 µB on Co and 3.4 µB on Mn and 5.2 µB for each formula unit, which came lowest from 10 collinear starts in VASP's r²SCAN before it was relaxed, by 96 meV for each magnetic atom; longer and non-collinear orders weren't tried, and the real crystal's may differ", "in our DFT code's spheres, which differ from VASP's, its magnetic atoms nearest the interface have 1.5 to 1.9 µB on Co, against 1.9 µB on Co at the bare face; inside the slab they have 1.1 µB on Co and 3.3 to 3.4 µB on Mn", "with spins started as in the bulk, the joined cell has 47.5 µB, and its parts 48.0"], "moments_of_the_structures_atoms_bohr_magnetons": [-0.0, -0.0, 0.0, -0.0, -0.0, -0.0, -0.0, -0.0, -0.0, -0.0, -0.0, -0.0, -0.0, 0.0, -0.0, -0.0, -0.0, -0.0, -0.0, -0.0, -0.0, 0.0, -0.0, -0.0, -0.0, 0.0, -0.04, 0.02, 3.85, -0.05, 1.26, 1.28, 3.33, -0.05, 1.12, 1.1, 3.34, -0.05, 1.14, 1.24, 3.48, -0.05, 1.53, 1.87, 3.85, -0.04, 1.27, 1.27, 3.33, -0.05, 1.09, 1.07, 3.37, -0.05, 1.2, 1.2, 3.38, -0.04, 1.77, 1.7], "structure": {"cell_A": [[4.0, 0.0, 0.0], [0.0, 8.615, 0.0], [0.0, 0.0, 44.8]], "symbols": "S K Ho S S K Ho S S K Ho S S K Ho S S K Ho S S K Ho S S K Ho S Mn Sn Co Co Mn Sn Co Co Mn Sn Co Co Mn Sn Co Co Mn Sn Co Co Mn Sn Co Co Mn Sn Co Co Mn Sn Co Co", "substrate_atoms": 28, "positions_from_the_learned_potential_A": [[2.0, 8.48, 7.14], [0.01, 6.0, 7.14], [0.0, 1.61, 7.53], [2.0, 3.52, 7.49], [0.0, 1.72, 10.18], [2.0, 7.89, 10.25], [2.0, 3.64, 10.24], [4.0, 5.49, 10.42], [2.0, 3.63, 13.02], [4.0, 1.19, 13.21], [4.0, 5.49, 13.21], [2.0, 7.36, 13.39], [4.0, 5.49, 15.95], [2.0, 3.04, 16.13], [2.0, 7.35, 16.13], [4.0, 0.6, 16.32], [2.0, 7.34, 18.87], [4.0, 4.9, 19.06], [4.0, 0.59, 19.06], [2.0, 2.46, 19.24], [4.0, 0.58, 21.8], [2.0, 6.74, 22.0], [2.0, 2.44, 22.0], [4.0, 4.33, 22.17], [2.0, 2.38, 24.91], [3.99, 8.48, 24.67], [3.98, 4.23, 24.9], [2.03, 6.17, 25.39], [3.41, 7.6, 37.66], [1.41, 5.45, 37.66], [1.41, 7.6, 36.16], [3.41, 5.45, 36.16], [1.41, 5.45, 34.66], [3.41, 7.6, 34.66], [3.41, 5.45, 33.16], [1.41, 7.6, 33.16], [3.41, 7.6, 31.66], [1.41, 5.45, 31.66], [1.41, 7.6, 30.16], [3.41, 5.45, 30.16], [1.41, 5.45, 28.65], [3.41, 7.6, 28.65], [3.41, 5.45, 27.15], [1.41, 7.6, 27.15], [3.41, 3.3, 37.66], [1.41, 1.14, 37.66], [1.41, 3.3, 36.16], [3.41, 1.14, 36.16], [1.41, 1.14, 34.66], [3.41, 3.3, 34.66], [3.41, 1.14, 33.16], [1.41, 3.3, 33.16], [3.41, 3.3, 31.66], [1.41, 1.14, 31.66], [1.41, 3.3, 30.16], [3.41, 1.14, 30.16], [1.41, 1.14, 28.65], [3.41, 3.3, 28.65], [3.41, 1.14, 27.15], [1.41, 3.3, 27.15]], "relaxed_positions_A": [[2.0, 8.48, 7.14], [0.01, 6.0, 7.14], [0.0, 1.61, 7.53], [2.0, 3.52, 7.49], [0.0, 1.72, 10.18], [2.0, 7.89, 10.25], [2.0, 3.64, 10.24], [4.0, 5.49, 10.42], [2.0, 3.63, 13.02], [4.0, 1.19, 13.21], [4.0, 5.49, 13.21], [2.0, 7.36, 13.39], [4.0, 5.49, 15.95], [2.0, 3.04, 16.13], [2.0, 7.35, 16.13], [4.0, 0.6, 16.32], [2.0, 7.34, 18.87], [4.0, 4.9, 19.06], [4.0, 0.59, 19.06], [2.0, 2.46, 19.24], [4.0, 0.58, 21.76], [2.01, 6.72, 22.01], [2.0, 2.46, 21.99], [4.01, 4.31, 22.22], [2.0, 2.34, 24.71], [4.02, 8.51, 24.66], [4.04, 4.15, 24.98], [2.08, 6.11, 25.3], [3.49, 7.35, 37.87], [1.49, 5.2, 37.87], [1.49, 7.35, 36.37], [3.49, 5.2, 36.37], [1.49, 5.2, 34.87], [3.49, 7.35, 34.87], [3.49, 5.2, 33.37], [1.49, 7.35, 33.37], [3.5, 7.34, 31.87], [1.47, 5.18, 31.85], [1.52, 7.34, 30.4], [3.44, 5.19, 30.27], [1.4, 5.21, 28.83], [3.54, 7.39, 28.88], [3.18, 5.42, 27.24], [1.61, 7.49, 27.16], [3.49, 3.04, 37.87], [1.49, 0.89, 37.87], [1.49, 3.04, 36.37], [3.49, 0.89, 36.37], [1.49, 0.89, 34.87], [3.49, 3.04, 34.87], [3.49, 0.89, 33.37], [1.49, 3.04, 33.37], [3.49, 3.05, 31.82], [1.49, 0.9, 31.87], [1.49, 3.04, 30.31], [3.5, 0.92, 30.34], [1.51, 0.89, 28.95], [3.5, 3.12, 28.67], [3.51, 0.86, 27.37], [1.56, 2.52, 27.02]], "largest_force_eV_per_A": 0.056}, "run_times": ["structure search with the learned potential PET-MAD and D3 (60 atoms): 100 s on 16 vCPUs (AMD EPYC).", "r²SCAN+rVV10 potentials and edges of a bulk crystal in our DFT code (4 atoms): 6 s on 16 vCPUs (AMD EPYC).", "HSE06 band edges of a bulk crystal in our DFT code (4 atoms): 18 s on 16 vCPUs (AMD EPYC).", "r²SCAN+rVV10 relaxation of a slab in our DFT code, 5 runs (28 to 60 atoms): 22 to 1,809 s each on 16 vCPUs (AMD EPYC, Intel Xeon).", "r²SCAN+rVV10 single point of a slab in our DFT code, 5 runs (28 to 60 atoms): 48 to 414 s each on 16 vCPUs (Intel Xeon)."]}